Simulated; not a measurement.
{"formula": "Ba2CaPt7Al2", "space_group": "R-3m", "property": "plasma frequency and Fermi velocity", "method": {"name": "r²SCAN", "program": "The DFT code and BoltzTraP2 26.3.1", "known_error": "In our tests on 28 metals, its plasma frequencies missed the measured ones by 13% in the median and were mostly too high, most of all in the magnets Fe and FeSn, at 1.7 and 2.6 times the measured."}, "notes": ["BoltzTraP2 interpolated the bands from 663 irreducible k-points. The sums over the Fermi surface are at 300 K, without spin–orbit coupling. The plasma frequency is Drude's, unscreened. All electrons are taken to have one mean free path λ, which isn't calculated. Correlations that make electrons heavier are left out."], "structure": {"cell": {"a": 5.635, "c": 25.797}, "sites": [["Ba", "6c", 0, 0, 0.1404], ["Ca", "3a", 0, 0, 0], ["Pt", "3b", 0, 0, 0.5], ["Pt", "18h", 0.1646, 0.8354, 0.4064], ["Al", "6c", 0, 0, 0.3321]], "relaxed_in": "r²SCAN", "starting_structure": "a guess, made by putting other elements into another crystal's structure, and relaxing or resizing it with learned potentials"}, "values": {"plasma_frequency_eV": 2.82, "rms_fermi_velocity_1e5_m_per_s": 4.19, "resistivity_times_mean_free_path_1e-16_ohm_m2": 28.0, "lowest_plasma_frequency_eV": 2.6, "highest_plasma_frequency_eV": 3.2, "resistivity_times_mean_free_path_along_best_axis_1e-16_ohm_m2": 21.8, "resistivity_times_mean_free_path_along_worst_axis_1e-16_ohm_m2": 32.7}, "ground_state": {"method": "r²SCAN", "program": "dft", "energy_above_hull_meV_per_atom": 5, "magnetic_order": "none"}, "notes_on_the_results": {"notes": ["The plasma frequency is 2.60 eV in the ab plane and 3.20 along c, with a root mean square of 2.82. On their own k-mesh, these sums have 0.34 states per eV and atom at the Fermi level.", "The resistivity times λ is 32.7 × 10⁻¹⁶ Ω m² in the ab plane and 21.8 along c, with a harmonic mean of 28.0."]}, "run_times": {"this_property": ["r²SCAN single point with band energies (12 atoms, 196 k-points, bands at 40 k-points): 24 s on 4 vCPUs (AMD EPYC).", "r²SCAN single point with band energies, 6 runs (12 atoms, 196 k-points): from 10 s (bands at 98 k-points) to 37 s (bands at 663 k-points) on 16 vCPUs (AMD EPYC), summing to 2.5 min.", "BoltzTraP2, band interpolation and Boltzmann transport, 4 runs (12 atoms, 6 bands): from 3 s (98 irreducible k-points) to 5 s (663 irreducible k-points) on 4 vCPUs (Intel Xeon), summing to 17 s.", "Together these used 42 vCPU-minutes."]}}